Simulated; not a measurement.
{"material": "Cm B₄C(010) on F-43m ScPdSb(110)", "family": "junctions of semiconductors and insulators", "design": {"substrate": "ScPdSb", "film": "B4C", "fit": 1}, "method": "One abrupt interface between two stoichiometric slabs in vacuum, at 0 K, with the film strained to the substrate. Indices are on the axes of each space group's standard setting. Each crystal was relaxed beforehand in r²SCAN+rVV10 in VASP. The learned potential PET-MAD ranked its faces and endings, and with D3 chose the arrangement, and but for magnetic metals and some other magnets set the film's thinning and inner displacements and each slab's far face, which DFT holds as they are. r²SCAN+rVV10 in our DFT code (PAW, 480 eV, dipole correction) relaxed up to 6 Å on each side of the interface, and the same atoms of each slab alone, for up to three pairs of endings. The values are those of the pair with the highest work of separation less the cost of its two cuts, which is the potential's less what the bare slabs gain in DFT. Band edges are those of the unstrained bulk crystals in HSE06, plus any spin–orbit shift from r²SCAN in VASP, lined up by the atoms' potentials in each slab's middle, and followed to the interface along any field there.", "check_against_measurements": {"summary": "The valence offsets were compared with published measurements on 103 pairs, whatever face was measured, and the conduction offsets on 40, many of them derived from measured gaps. They were 0.91 and 0.93 eV off (root mean square). Half of the valence offsets were within 0.38 eV, but 19 missed by over 1 eV, and the worst by 3.9 eV. Sorted afterwards, those with a face that is said to be made neutral by a partly filled plane, or with a warning of a field, did no better than predicting no change, and those with a gap of over 6 eV were about 1.2 eV off. The work and the dipole are unchecked. About a fifth of the library was added after this comparison: most of its magnets, ordered alloys and semimetals, every crystal of over 24 atoms, and those with Pr, Nd or a noble gas.", "properties": {"valence offset": {"bar": "missed, with a mean error in a change of 0.92 eV, against a bar of 0.35 and 1.76 for predicting no change", "least_change_taken_as_resolved": "0.95 eV"}, "conduction offset": {"bar": "missed, with a mean error in a change of 0.70 eV, against a bar of 0.35 and 1.42 for predicting no change", "least_change_taken_as_resolved": "0.95 eV"}}}, "known_limit": "Our DFT code often warns that a k-mesh, which is shifted off Γ, lacks the crystal's symmetry. For 107 bulk crystals with that warning, the HSE06 gaps were within 0.1 eV of VASP's. Its effect on the slabs is untested.", "warnings": ["B₄C is a small ordered cell, which stands for a crystal whose mixed atoms are usually disordered. Its gap and band edges may differ from a random one's by a few tenths of an eV.", "Real boron carbide's gap is much narrower than any ordered cell's.", "Nothing tests how far the two crystals would react in time, or whether this interface could be grown. Other faces, endings or oxygen contents can give very different values."], "caution": "Some of these results are doubtful; see the notes after them.", "substrate": {"formula": "ScPdSb", "space_group": "F-43m", "lattice_lengths_A": [6.328, 6.328, 6.328], "face": "(110)", "cells_in_the_ending": 1, "outer_planes_before_relaxing": "ScPdSb, ScPdSb at 2.2 Å", "on_the_relaxed_bare_face": "each element's outermost atom lies at a depth of 0.0 Å for Sb, 0.3 Å for Sc and 0.3 Å for Pd", "hse06_gap_eV": 0.4, "r2scan_rvv10_gap_without_spin_orbit_coupling_eV": 0.33, "spin_orbit_coupling_included": true, "bare_ionisation_energy_eV": 3.98, "bare_electron_affinity_eV": 3.58}, "film": {"formula": "B4C", "space_group": "Cm", "lattice_lengths_A": [8.747, 5.592, 5.041], "face": "(010)", "cells_in_the_ending": 1, "outer_planes_before_relaxing": "B₂, B₂ at 0.5 Å, B₄C₃ at 1.4 Å, B₂ at 2.3 Å", "on_the_relaxed_bare_face": "each element's outermost atom lies at a depth of 0.0 Å for B and 1.3 Å for C", "note": "The lattice lengths are the unstrained crystal's, and the bare levels the strained film's.", "hse06_gap_eV": 3.78, "r2scan_rvv10_gap_without_spin_orbit_coupling_eV": 3.19, "spin_orbit_coupling_included": false, "bare_ionisation_energy_eV": 5.97, "bare_electron_affinity_eV": 2.19}, "fit": "3 cells of B₄C(010) on 4 of ScPdSb(110), with [101] along [1-1-2], in 113.3 Å² and 390 atoms; the film is strained by +2.5% and −4.7% in the plane and +0.1% along its normal", "values": {"valence_offset_eV": -1.67, "conduction_offset_eV": 1.71, "work_of_separation_J_per_m2": 2.81, "shortest_distance_across_A": 2.11, "interface_dipole_eV": 0.31, "alignment": "straddling (type I), with the lower conduction edge in ScPdSb and the higher valence edge in ScPdSb"}, "standard_errors": {}, "definitions": {"valence_offset_eV": "The film's valence edge less the substrate's.", "conduction_offset_eV": "The film's conduction edge less the substrate's.", "work_of_separation_J_per_m2": "The energy to part the interface into two relaxed slabs, with the film still strained.", "shortest_distance_across_A": "The shortest distance between an atom of the substrate and one of the film.", "interface_dipole_eV": "How far joining raises the film's levels against the substrate's, from where a common vacuum level puts them."}, "search": ["the learned potential PET-MAD, with D3's dispersion, relaxed 32 placings of 2 pairs of endings, and has a work of separation of 2.85 J/m² for this one", "ScPdSb ends, before relaxing and in one cell of its face, in ScPdSb, ScPdSb at 2.2 Å", "B₄C ends, before relaxing and in one cell of its face, in B₂, B₂ at 0.5 Å, B₄C₃ at 1.4 Å, B₂ at 2.3 Å"], "other_endings": ["in the same DFT with B₄C ending in B, B₂ at 0.5 Å, B at 1.0 Å, B₄C₃ at 1.9 Å (the cut goes through a plane of B₂, and leaves it partly filled, with B), which ranks 0.84 J/m² behind: valence offset −1.59 eV, conduction offset +1.79 eV, dipole +0.46 eV and work of separation 1.64 J/m², with a bare ionisation energy of 6.03 eV for B₄C and B–Pd nearest across (its joined cell's furthest atom, of B, moved 1.60 Å; less sure, for next to no gap in the joined cell, states deep in a bare slab's gap and a rearranged joined cell)"], "bonding": "shortest distance across 2.11 Å (B–Pd, the film's atom first); contacts within 1.17 times their covalent radii and 0.7 Å of both atoms' shortest: B–Pd 7.9 per nm² at 2.11–2.41 Å, C–Sc 2.6 per nm² at 2.19–2.58 Å, C–Pd 1.8 per nm² at 2.21–2.46 Å, B–Sb 3.5 per nm² at 2.33–2.44 Å, B–Sc 12.4 per nm² at 2.42–2.90 Å", "structure": {"cell_A": [[4.475, 6.328, 0.0], [-13.424, 6.328, 0.0], [0.0, 0.0, 51.84]], "symbols": "Sc Pd Sb Sc Pd Sb Sc Pd Sb Sc Pd Sb Sc Pd Sb Sc Pd Sb Sc Pd Sb Sc Pd Sb Sc Pd Sb Sc Pd Sb Sc Pd Sb Sc Pd Sb Sc Pd Sb Sc Pd Sb Sc Pd Sb Sc Pd Sb Sc Pd Sb Sc Pd Sb Sc Pd Sb Sc Pd Sb Sc Pd Sb Sc Pd Sb Sc Pd Sb Sc Pd Sb Sc Pd Sb Sc Pd Sb Sc Pd Sb Sc Pd Sb Sc Pd Sb Sc Pd Sb Sc Pd Sb Sc Pd Sb Sc Pd Sb Sc Pd Sb Sc Pd Sb Sc Pd Sb Sc Pd Sb Sc Pd Sb Sc Pd Sb Sc Pd Sb B B B B B B B B C C C B B B B B B B B B B B B C C C B B B B B B B B B B B B C C C B B B B B B B B B B B B C C C B B B B B B B B B B B B C C C B B B B B B B B B B B B C C C B B B B B B B B B B B B C C C B B B B B B B B B B B B C C C B B B B B B B B B B B B C C C B B B B B B B B B B B B C C C B B B B B B B B B B B B C C C B B B B B B B B B B B B C C C B B B B B B B B B B B B C C C B B B B B B B B B B B B C C C B B B B B B B B B B B B C C C B B B B B B B B B B B B C C C B B B B B B B B B B B B C C C B B B B B B B B B B B B C C C B B B B", "substrate_atoms": 120, "positions_from_the_learned_potential_A": [[-6.71, 9.43, 6.99], [-8.94, 7.83, 6.97], [-6.7, 6.23, 6.7], [-8.95, 6.32, 9.06], [-6.71, 11.07, 9.12], [-8.95, 9.5, 9.09], [-6.71, 9.49, 11.33], [-8.95, 7.91, 11.33], [-6.71, 6.33, 11.33], [-8.95, 6.33, 13.57], [-6.71, 11.07, 13.57], [-8.95, 9.49, 13.57], [-6.71, 9.49, 15.8], [-8.95, 7.91, 15.8], [-6.71, 6.33, 15.8], [-8.95, 6.33, 18.04], [-6.71, 11.07, 18.04], [-8.95, 9.49, 18.04], [-6.71, 9.49, 20.28], [-8.95, 7.91, 20.28], [-6.71, 6.33, 20.28], [-8.93, 6.31, 22.52], [-6.72, 11.07, 22.48], [-8.95, 9.48, 22.5], [-6.75, 9.45, 24.65], [-8.92, 7.84, 24.74], [-6.73, 6.27, 24.91], [-9.03, 6.22, 27.47], [-6.86, 11.15, 26.69], [-9.04, 9.36, 26.93], [-2.23, 9.43, 6.99], [-4.47, 7.83, 6.97], [-2.23, 6.23, 6.7], [-4.47, 6.32, 9.06], [-6.71, 4.74, 9.12], [-4.47, 9.5, 9.09], [-6.71, 3.16, 11.33], [-4.47, 7.91, 11.33], [-2.24, 6.33, 11.33], [-4.47, 6.33, 13.57], [-6.71, 4.75, 13.57], [-4.47, 9.49, 13.57], [-6.71, 3.16, 15.8], [-4.47, 7.91, 15.8], [-2.24, 6.33, 15.8], [-4.47, 6.33, 18.04], [-6.71, 4.75, 18.04], [-4.47, 9.49, 18.04], [-2.24, 9.49, 20.28], [-4.47, 7.91, 20.28], [-2.24, 6.33, 20.28], [-4.48, 6.32, 22.53], [-6.71, 4.76, 22.53], [-4.47, 9.48, 22.51], [-6.65, 3.18, 24.7], [-4.54, 7.86, 24.72], [-2.29, 6.32, 24.75], [-5.26, 6.85, 27.88], [-6.63, 4.67, 27.24], [-4.21, 9.4, 26.81], [-11.18, 9.43, 6.99], [0.01, 1.5, 6.97], [-11.18, 6.23, 6.7], [-8.95, 12.65, 9.06], [2.24, 4.74, 9.12], [0.0, 3.17, 9.09], [2.24, 3.16, 11.33], [-0.0, 1.58, 11.33], [-11.19, 6.33, 11.33], [-13.42, 6.33, 13.57], [2.24, 4.75, 13.57], [-0.0, 3.16, 13.57], [2.24, 3.16, 15.8], [-0.0, 1.58, 15.8], [-11.19, 6.33, 15.8], [-0.0, 0.0, 18.04], [2.24, 4.75, 18.04], [0.0, 3.16, 18.04], [-11.19, 9.49, 20.28], [0.0, 1.58, 20.28], [-11.19, 6.33, 20.28], [-0.01, 0.03, 22.54], [2.24, 4.74, 22.49], [-0.01, 3.16, 22.52], [-11.16, 9.51, 24.69], [0.02, 1.63, 24.82], [-11.19, 6.4, 24.67], [-12.55, 7.14, 27.79], [2.38, 4.79, 26.94], [-0.03, 3.41, 26.86], [-2.23, 3.11, 6.99], [0.01, 7.83, 6.97], [2.25, 6.23, 6.7], [0.0, 6.32, 9.06], [-2.24, 4.74, 9.12], [-4.47, 3.17, 9.09], [-2.24, 3.16, 11.33], [-0.0, 7.91, 11.33], [2.24, 6.33, 11.33], [0.0, 6.33, 13.57], [-2.24, 4.75, 13.57], [-4.47, 3.16, 13.57], [-2.24, 3.16, 15.8], [0.0, 7.91, 15.8], [2.24, 6.33, 15.8], [0.0, 6.33, 18.04], [-2.24, 4.75, 18.04], [-4.47, 3.16, 18.04], [-2.24, 3.16, 20.28], [0.0, 7.91, 20.28], [2.24, 6.33, 20.28], [0.0, 6.31, 22.49], [-2.23, 4.75, 22.5], [-4.46, 3.18, 22.48], [-2.22, 3.24, 24.81], [0.01, 7.91, 24.65], [2.26, 6.36, 24.71], [-0.28, 6.36, 26.89], [-2.44, 4.79, 27.93], [-4.43, 3.13, 26.87], [-10.18, 8.24, 45.14], [-11.8, 8.13, 45.14], [-11.11, 9.51, 44.61], [-10.87, 6.86, 44.6], [-9.56, 9.18, 43.83], [0.86, 2.65, 43.81], [-12.45, 7.2, 43.84], [-8.77, 11.34, 44.11], [-9.55, 7.46, 43.79], [4.21, 6.29, 43.74], [-8.32, 10.06, 43.74], [-10.94, 6.74, 42.89], [-11.07, 9.64, 42.89], [3.29, 6.15, 42.49], [-7.42, 10.23, 42.48], [-11.9, 8.11, 42.39], [-10.11, 8.26, 42.37], [-11.07, 5.39, 41.91], [2.49, 4.66, 41.91], [-0.66, 0.67, 41.03], [-8.06, 11.09, 41.03], [-7.92, 9.36, 41.03], [-8.75, 7.11, 40.97], [-9.57, 11.66, 41.02], [-9.26, 8.43, 41.02], [0.68, 1.56, 41.03], [2.49, 4.64, 40.13], [-11.07, 5.4, 40.13], [-10.13, 8.25, 39.67], [-11.89, 8.11, 39.66], [-7.42, 10.22, 39.6], [3.3, 6.14, 39.59], [-11.07, 9.62, 39.13], [-10.93, 6.75, 39.12], [-9.61, 9.12, 38.23], [0.9, 2.66, 38.23], [-12.4, 7.24, 38.23], [-8.72, 11.33, 38.22], [-9.56, 7.43, 38.23], [4.17, 6.31, 38.23], [-8.26, 9.99, 38.23], [-10.94, 6.75, 37.33], [-11.07, 9.62, 37.33], [3.3, 6.14, 36.87], [-7.42, 10.22, 36.86], [-11.89, 8.11, 36.8], [-10.12, 8.25, 36.79], [-11.07, 5.4, 36.33], [2.49, 4.64, 36.32], [-0.66, 0.69, 35.43], [-8.05, 11.09, 35.43], [-7.92, 9.35, 35.43], [-8.72, 7.11, 35.42], [-9.56, 11.65, 35.43], [-9.25, 8.42, 35.43], [0.68, 1.55, 35.43], [2.49, 4.64, 34.53], [-11.07, 5.4, 34.53], [-10.13, 8.25, 34.07], [-11.89, 8.11, 34.06], [-7.42, 10.22, 34.0], [3.3, 6.14, 33.99], [-11.07, 9.62, 33.53], [-10.93, 6.75, 33.52], [-9.61, 9.12, 32.64], [0.89, 2.66, 32.62], [-12.4, 7.25, 32.61], [-8.73, 11.33, 32.68], [-9.57, 7.44, 32.64], [4.17, 6.32, 32.64], [-8.27, 10.0, 32.64], [-10.95, 6.78, 31.72], [-11.08, 9.62, 31.75], [3.31, 6.14, 31.29], [-7.4, 10.24, 31.3], [-11.92, 8.14, 31.16], [-10.15, 8.27, 31.19], [-11.06, 5.42, 30.71], [2.49, 4.62, 30.77], [-0.64, 0.77, 29.86], [-8.04, 11.08, 29.85], [-7.92, 9.3, 29.92], [-8.72, 7.12, 29.74], [-9.55, 11.66, 29.88], [-9.16, 8.41, 30.01], [0.64, 1.65, 29.83], [2.55, 4.73, 29.05], [-11.08, 5.33, 28.89], [-7.41, 10.09, 28.49], [3.27, 6.17, 28.47], [-1.23, 4.02, 45.14], [-2.85, 3.91, 45.14], [-2.16, 5.29, 44.61], [-1.92, 2.64, 44.6], [-0.61, 4.96, 43.83], [-3.62, 4.75, 43.81], [-3.51, 2.98, 43.84], [0.17, 7.12, 44.11], [-0.6, 3.24, 43.79], [-0.27, 8.4, 43.74], [0.63, 5.84, 43.74], [-1.99, 2.52, 42.89], [-2.12, 5.42, 42.89], [-1.18, 8.26, 42.49], [1.53, 6.01, 42.48], [-2.95, 3.89, 42.39], [-1.17, 4.04, 42.37], [-2.12, 1.17, 41.91], [-1.99, 6.77, 41.91], [-5.14, 2.78, 41.03], [0.89, 6.88, 41.03], [1.02, 5.14, 41.03], [0.2, 2.89, 40.97], [-0.62, 7.44, 41.02], [-0.31, 4.21, 41.02], [-3.79, 3.67, 41.03], [-1.99, 6.75, 40.13], [-2.12, 1.18, 40.13], [-1.18, 4.03, 39.67], [-2.94, 3.89, 39.66], [1.53, 6.0, 39.6], [-1.18, 8.25, 39.59], [-2.12, 5.4, 39.13], [-1.99, 2.53, 39.12], [-0.66, 4.91, 38.23], [-3.58, 4.77, 38.23], [-3.45, 3.02, 38.23], [0.23, 7.11, 38.22], [-0.62, 3.22, 38.23], [-0.3, 8.42, 38.23], [0.68, 5.77, 38.23], [-1.99, 2.53, 37.33], [-2.12, 5.4, 37.33], [-1.18, 8.25, 36.87], [1.53, 6.0, 36.86], [-2.94, 3.89, 36.8], [-1.18, 4.03, 36.79], [-2.12, 1.19, 36.33], [-1.99, 6.75, 36.32], [-5.14, 2.8, 35.43], [0.9, 6.87, 35.43], [1.02, 5.13, 35.43], [0.23, 2.89, 35.42], [-0.62, 7.43, 35.43], [-0.3, 4.2, 35.43], [-3.79, 3.66, 35.43], [-1.99, 6.75, 34.53], [-2.12, 1.18, 34.53], [-1.18, 4.03, 34.07], [-2.94, 3.89, 34.06], [1.53, 6.0, 34.0], [-1.18, 8.25, 33.99], [-2.12, 5.4, 33.53], [-1.99, 2.53, 33.52], [-0.66, 4.9, 32.63], [-3.58, 4.77, 32.62], [-3.45, 3.03, 32.64], [0.22, 7.1, 32.69], [-0.61, 3.22, 32.64], [-0.3, 8.41, 32.64], [0.69, 5.77, 32.64], [-1.99, 2.54, 31.76], [-2.1, 5.4, 31.71], [-1.18, 8.26, 31.3], [1.53, 5.99, 31.29], [-2.94, 3.88, 31.2], [-1.16, 4.02, 31.19], [-2.13, 1.2, 30.77], [-1.97, 6.75, 30.72], [-5.14, 2.82, 29.88], [0.85, 6.86, 29.87], [1.01, 5.09, 29.87], [0.1, 2.89, 29.17], [-0.63, 7.45, 29.87], [-0.19, 4.1, 29.96], [-3.89, 3.73, 29.98], [-1.99, 6.73, 28.89], [-2.18, 1.13, 29.05], [1.56, 6.06, 28.49], [-1.18, 8.25, 28.45], [-5.71, 6.13, 45.14], [-7.33, 6.02, 45.14], [-6.64, 7.4, 44.61], [-6.39, 4.75, 44.6], [-5.09, 7.07, 43.83], [-8.09, 6.86, 43.81], [-7.98, 5.09, 43.84], [-4.3, 9.23, 44.11], [-5.07, 5.35, 43.79], [-4.74, 10.51, 43.74], [-3.84, 7.95, 43.74], [-6.47, 4.63, 42.89], [-6.6, 7.53, 42.89], [-5.65, 10.37, 42.49], [-2.94, 8.12, 42.48], [-7.42, 6.0, 42.39], [-5.64, 6.15, 42.37], [-6.59, 3.28, 41.91], [-6.46, 8.88, 41.91], [-9.61, 4.89, 41.03], [-3.58, 8.99, 41.03], [-3.45, 7.25, 41.03], [-4.27, 5.0, 40.97], [-5.09, 9.55, 41.02], [-4.78, 6.32, 41.02], [-8.27, 5.78, 41.03], [-6.46, 8.86, 40.13], [-6.59, 3.29, 40.13], [-5.65, 6.14, 39.67], [-7.42, 6.0, 39.66], [-2.94, 8.11, 39.6], [-5.65, 10.36, 39.59], [-6.59, 7.51, 39.13], [-6.46, 4.64, 39.12], [-5.14, 7.02, 38.23], [-8.05, 6.87, 38.23], [-7.92, 5.13, 38.23], [-4.24, 9.22, 38.22], [-5.09, 5.32, 38.23], [-4.77, 10.53, 38.23], [-3.79, 7.88, 38.23], [-6.46, 4.64, 37.33], [-6.59, 7.51, 37.33], [-5.65, 10.36, 36.87], [-2.94, 8.11, 36.86], [-7.42, 6.0, 36.8], [-5.65, 6.14, 36.79], [-6.59, 3.29, 36.33], [-6.46, 8.86, 36.32], [-9.61, 4.91, 35.43], [-3.58, 8.98, 35.43], [-3.45, 7.24, 35.43], [-4.24, 5.0, 35.42], [-5.09, 9.54, 35.43], [-4.77, 6.31, 35.43], [-8.26, 5.77, 35.43], [-6.46, 8.86, 34.53], [-6.59, 3.29, 34.53], [-5.65, 6.14, 34.07], [-7.42, 6.0, 34.06], [-2.94, 8.11, 34.0], [-5.65, 10.36, 33.99], [-6.59, 7.51, 33.53], [-6.46, 4.64, 33.52], [-5.13, 7.0, 32.63], [-8.06, 6.87, 32.61], [-7.92, 5.14, 32.62], [-4.26, 9.22, 32.68], [-5.08, 5.33, 32.63], [-4.77, 10.54, 32.64], [-3.79, 7.88, 32.64], [-6.44, 4.66, 31.75], [-6.57, 7.49, 31.75], [-5.64, 10.39, 31.3], [-2.93, 8.11, 31.29], [-7.4, 5.99, 31.14], [-5.62, 6.13, 31.16], [-6.58, 3.32, 30.77], [-6.43, 8.85, 30.8], [-9.6, 4.9, 29.79], [-3.56, 9.01, 29.93], [-3.47, 7.26, 29.85], [-3.99, 5.04, 29.35], [-5.07, 9.54, 29.94], [-4.67, 6.25, 29.9], [-8.29, 5.77, 29.8], [-6.41, 8.73, 29.08], [-6.63, 3.32, 28.99], [-2.97, 8.21, 28.46], [-5.65, 10.15, 28.45]], "relaxed_positions_A": [[-6.71, 9.43, 6.99], [-8.94, 7.83, 6.97], [-6.7, 6.23, 6.7], [-8.95, 6.32, 9.06], [-6.71, 11.07, 9.12], [-8.95, 9.5, 9.09], [-6.71, 9.49, 11.33], [-8.95, 7.91, 11.33], [-6.71, 6.33, 11.33], [-8.95, 6.33, 13.57], [-6.71, 11.07, 13.57], [-8.95, 9.49, 13.57], [-6.71, 9.49, 15.8], [-8.95, 7.91, 15.8], [-6.71, 6.33, 15.8], [-8.95, 6.33, 18.04], [-6.71, 11.07, 18.04], [-8.95, 9.49, 18.04], [-6.71, 9.49, 20.28], [-8.95, 7.91, 20.28], [-6.71, 6.33, 20.28], [-8.92, 6.32, 22.53], [-6.71, 11.07, 22.48], [-8.94, 9.49, 22.48], [-6.74, 9.48, 24.65], [-8.89, 7.86, 24.7], [-6.7, 6.28, 24.97], [-9.03, 6.41, 27.45], [-6.75, 11.2, 26.74], [-8.99, 9.46, 26.86], [-2.23, 9.43, 6.99], [-4.47, 7.83, 6.97], [-2.23, 6.23, 6.7], [-4.47, 6.32, 9.06], [-6.71, 4.74, 9.12], [-4.47, 9.5, 9.09], [-6.71, 3.16, 11.33], [-4.47, 7.91, 11.33], [-2.24, 6.33, 11.33], [-4.47, 6.33, 13.57], [-6.71, 4.75, 13.57], [-4.47, 9.49, 13.57], [-6.71, 3.16, 15.8], [-4.47, 7.91, 15.8], [-2.24, 6.33, 15.8], [-4.47, 6.33, 18.04], [-6.71, 4.75, 18.04], [-4.47, 9.49, 18.04], [-2.24, 9.49, 20.28], [-4.47, 7.91, 20.28], [-2.24, 6.33, 20.28], [-4.48, 6.33, 22.55], [-6.7, 4.75, 22.55], [-4.47, 9.49, 22.52], [-6.67, 3.2, 24.73], [-4.53, 7.91, 24.73], [-2.31, 6.31, 24.74], [-5.29, 6.92, 27.94], [-6.67, 4.72, 27.42], [-4.23, 9.45, 26.86], [-11.18, 9.43, 6.99], [0.01, 1.5, 6.97], [-11.18, 6.23, 6.7], [-8.95, 12.65, 9.06], [2.24, 4.74, 9.12], [0.0, 3.17, 9.09], [2.24, 3.16, 11.33], [0.0, 1.58, 11.33], [-11.19, 6.33, 11.33], [-13.42, 6.33, 13.57], [2.24, 4.75, 13.57], [0.0, 3.16, 13.57], [2.24, 3.16, 15.8], [0.0, 1.58, 15.8], [-11.19, 6.33, 15.8], [0.0, 0.0, 18.04], [2.24, 4.75, 18.04], [0.0, 3.16, 18.04], [-11.19, 9.49, 20.28], [0.0, 1.58, 20.28], [-11.19, 6.33, 20.28], [-0.01, 0.02, 22.53], [2.24, 4.75, 22.49], [-0.0, 3.17, 22.51], [-11.12, 9.52, 24.68], [0.03, 1.62, 24.75], [-11.17, 6.39, 24.67], [-12.55, 7.14, 27.82], [2.36, 4.81, 26.98], [-0.01, 3.39, 26.75], [-2.23, 3.11, 6.99], [0.01, 7.83, 6.97], [2.25, 6.23, 6.7], [0.0, 6.32, 9.06], [-2.24, 4.74, 9.12], [-4.47, 3.17, 9.09], [-2.24, 3.16, 11.33], [0.0, 7.91, 11.33], [2.24, 6.33, 11.33], [0.0, 6.33, 13.57], [-2.24, 4.75, 13.57], [-4.47, 3.16, 13.57], [-2.24, 3.16, 15.8], [0.0, 7.91, 15.8], [2.24, 6.33, 15.8], [0.0, 6.33, 18.04], [-2.24, 4.75, 18.04], [-4.47, 3.16, 18.04], [-2.24, 3.16, 20.28], [0.0, 7.91, 20.28], [2.24, 6.33, 20.28], [0.0, 6.32, 22.52], [-2.23, 4.74, 22.5], [-4.46, 3.16, 22.51], [-2.23, 3.22, 24.81], [-0.01, 7.9, 24.73], [2.26, 6.35, 24.75], [-0.47, 6.27, 26.97], [-2.1, 3.4, 28.47], [-4.43, 3.09, 26.95], [-10.21, 8.21, 45.21], [-11.83, 8.11, 45.21], [-11.14, 9.48, 44.69], [-10.9, 6.84, 44.67], [-9.59, 9.16, 43.91], [0.83, 2.62, 43.89], [-12.48, 7.17, 43.92], [-8.8, 11.32, 44.18], [-9.57, 7.44, 43.87], [4.18, 6.27, 43.81], [-8.34, 10.04, 43.82], [-10.97, 6.71, 42.96], [-11.1, 9.61, 42.97], [3.27, 6.13, 42.56], [-7.44, 10.2, 42.55], [-11.93, 8.08, 42.46], [-10.14, 8.24, 42.45], [-11.09, 5.36, 41.98], [2.46, 4.63, 41.98], [-0.69, 0.65, 41.1], [-8.09, 11.07, 41.1], [-7.95, 9.34, 41.11], [-8.78, 7.09, 41.05], [-9.59, 11.63, 41.09], [-9.28, 8.4, 41.1], [0.65, 1.53, 41.1], [2.46, 4.61, 40.21], [-11.09, 5.38, 40.2], [-10.15, 8.23, 39.74], [-11.92, 8.09, 39.73], [-7.45, 10.2, 39.67], [3.27, 6.12, 39.66], [-11.1, 9.6, 39.2], [-10.96, 6.72, 39.2], [-9.64, 9.1, 38.3], [0.87, 2.63, 38.3], [-12.43, 7.22, 38.3], [-8.74, 11.3, 38.3], [-9.59, 7.41, 38.3], [4.15, 6.29, 38.3], [-8.29, 9.96, 38.3], [-10.96, 6.72, 37.41], [-11.09, 9.6, 37.4], [3.27, 6.12, 36.94], [-7.45, 10.19, 36.93], [-11.92, 8.09, 36.87], [-10.15, 8.23, 36.86], [-11.1, 5.38, 36.4], [2.46, 4.61, 36.4], [-0.69, 0.66, 35.5], [-8.08, 11.07, 35.5], [-7.95, 9.33, 35.5], [-8.74, 7.09, 35.5], [-9.59, 11.63, 35.5], [-9.28, 8.4, 35.5], [0.66, 1.53, 35.5], [2.46, 4.61, 34.61], [-11.09, 5.38, 34.6], [-10.15, 8.23, 34.15], [-11.92, 8.09, 34.13], [-7.45, 10.2, 34.08], [3.27, 6.12, 34.06], [-11.1, 9.6, 33.6], [-10.96, 6.72, 33.6], [-9.65, 9.09, 32.69], [0.86, 2.63, 32.7], [-12.43, 7.22, 32.69], [-8.76, 11.29, 32.72], [-9.61, 7.4, 32.7], [4.14, 6.28, 32.7], [-8.29, 9.96, 32.71], [-10.97, 6.74, 31.8], [-11.12, 9.59, 31.81], [3.27, 6.12, 31.35], [-7.44, 10.2, 31.34], [-11.94, 8.1, 31.23], [-10.18, 8.23, 31.24], [-11.08, 5.4, 30.78], [2.43, 4.6, 30.81], [-0.68, 0.75, 29.92], [-8.08, 11.04, 29.9], [-7.96, 9.26, 29.95], [-8.71, 7.07, 29.78], [-9.61, 11.64, 29.94], [-9.21, 8.34, 30.02], [0.65, 1.56, 29.87], [2.48, 4.76, 29.09], [-11.11, 5.33, 28.96], [-7.44, 10.1, 28.54], [3.21, 6.19, 28.52], [-1.26, 4.0, 45.21], [-2.88, 3.89, 45.21], [-2.19, 5.26, 44.69], [-1.95, 2.62, 44.67], [-0.64, 4.94, 43.91], [-3.65, 4.73, 43.89], [-3.53, 2.95, 43.92], [0.15, 7.1, 44.18], [-0.62, 3.22, 43.87], [-0.3, 8.38, 43.81], [0.61, 5.82, 43.82], [-2.02, 2.5, 42.96], [-2.15, 5.39, 42.97], [-1.21, 8.24, 42.56], [1.51, 5.98, 42.55], [-2.98, 3.86, 42.46], [-1.19, 4.02, 42.45], [-2.14, 1.15, 41.98], [-2.01, 6.74, 41.98], [-5.16, 2.76, 41.1], [0.86, 6.85, 41.1], [1.0, 5.12, 41.11], [0.17, 2.87, 41.05], [-0.64, 7.41, 41.09], [-0.33, 4.19, 41.1], [-3.82, 3.64, 41.1], [-2.01, 6.72, 40.21], [-2.14, 1.16, 40.2], [-1.2, 4.01, 39.74], [-2.97, 3.87, 39.73], [1.5, 5.98, 39.67], [-1.2, 8.23, 39.66], [-2.15, 5.38, 39.2], [-2.01, 2.51, 39.2], [-0.69, 4.88, 38.3], [-3.6, 4.74, 38.3], [-3.48, 3.0, 38.3], [0.21, 7.09, 38.3], [-0.64, 3.19, 38.3], [-0.33, 8.4, 38.3], [0.66, 5.75, 38.3], [-2.01, 2.5, 37.41], [-2.14, 5.38, 37.4], [-1.2, 8.23, 36.94], [1.5, 5.98, 36.93], [-2.97, 3.87, 36.87], [-1.2, 4.01, 36.86], [-2.15, 1.16, 36.4], [-2.01, 6.72, 36.4], [-5.17, 2.77, 35.5], [0.87, 6.85, 35.5], [1.0, 5.11, 35.5], [0.21, 2.87, 35.5], [-0.64, 7.41, 35.5], [-0.33, 4.18, 35.5], [-3.82, 3.64, 35.5], [-2.01, 6.72, 34.61], [-2.14, 1.16, 34.6], [-1.2, 4.01, 34.15], [-2.97, 3.87, 34.13], [1.5, 5.98, 34.08], [-1.2, 8.23, 34.06], [-2.15, 5.38, 33.6], [-2.01, 2.51, 33.6], [-0.69, 4.88, 32.72], [-3.6, 4.74, 32.71], [-3.47, 3.0, 32.72], [0.2, 7.07, 32.74], [-0.65, 3.18, 32.72], [-0.32, 8.39, 32.72], [0.66, 5.73, 32.71], [-2.0, 2.51, 31.84], [-2.13, 5.38, 31.81], [-1.2, 8.25, 31.37], [1.48, 5.98, 31.34], [-2.96, 3.87, 31.29], [-1.19, 4.0, 31.28], [-2.16, 1.18, 30.85], [-1.97, 6.71, 30.78], [-5.13, 2.82, 29.95], [0.84, 6.89, 29.94], [0.94, 5.12, 29.89], [0.03, 2.83, 29.43], [-0.65, 7.45, 29.95], [-0.3, 4.13, 29.99], [-3.75, 3.62, 29.92], [-1.95, 6.72, 28.95], [-2.21, 1.28, 29.11], [1.52, 6.12, 28.52], [-1.21, 8.26, 28.54], [-5.73, 6.11, 45.21], [-7.35, 6.0, 45.21], [-6.67, 7.37, 44.69], [-6.42, 4.73, 44.67], [-5.11, 7.05, 43.91], [-8.12, 6.84, 43.89], [-8.01, 5.06, 43.92], [-4.33, 9.21, 44.18], [-5.1, 5.33, 43.87], [-4.77, 10.49, 43.81], [-3.87, 7.93, 43.82], [-6.49, 4.6, 42.96], [-6.62, 7.5, 42.97], [-5.68, 10.35, 42.56], [-2.97, 8.09, 42.55], [-7.45, 5.97, 42.46], [-5.67, 6.13, 42.45], [-6.62, 3.25, 41.98], [-6.49, 8.85, 41.98], [-9.64, 4.87, 41.1], [-3.61, 8.96, 41.1], [-3.48, 7.23, 41.11], [-4.3, 4.98, 41.05], [-5.12, 9.52, 41.09], [-4.81, 6.3, 41.1], [-8.29, 5.75, 41.1], [-6.49, 8.83, 40.21], [-6.62, 3.27, 40.2], [-5.68, 6.12, 39.74], [-7.45, 5.98, 39.73], [-2.97, 8.09, 39.67], [-5.68, 10.34, 39.66], [-6.62, 7.49, 39.2], [-6.49, 4.61, 39.2], [-5.17, 6.99, 38.3], [-8.08, 6.85, 38.3], [-7.95, 5.11, 38.3], [-4.27, 9.19, 38.3], [-5.12, 5.3, 38.3], [-4.8, 10.51, 38.3], [-3.82, 7.86, 38.3], [-6.49, 4.61, 37.41], [-6.62, 7.49, 37.4], [-5.68, 10.34, 36.94], [-2.97, 8.09, 36.93], [-7.45, 5.98, 36.87], [-5.68, 6.12, 36.86], [-6.62, 3.27, 36.4], [-6.49, 8.83, 36.4], [-9.64, 4.88, 35.5], [-3.6, 8.96, 35.5], [-3.48, 7.22, 35.5], [-4.27, 4.98, 35.5], [-5.12, 9.52, 35.5], [-4.8, 6.29, 35.5], [-8.29, 5.75, 35.5], [-6.49, 8.83, 34.61], [-6.62, 3.27, 34.6], [-5.68, 6.12, 34.15], [-7.45, 5.98, 34.13], [-2.97, 8.09, 34.08], [-5.68, 10.34, 34.06], [-6.62, 7.49, 33.6], [-6.49, 4.61, 33.6], [-5.16, 6.98, 32.7], [-8.09, 6.84, 32.68], [-7.94, 5.11, 32.69], [-4.29, 9.18, 32.72], [-5.12, 5.29, 32.71], [-4.8, 10.5, 32.7], [-3.81, 7.85, 32.7], [-6.47, 4.63, 31.83], [-6.61, 7.48, 31.81], [-5.67, 10.36, 31.35], [-2.95, 8.07, 31.35], [-7.43, 5.96, 31.21], [-5.66, 6.12, 31.24], [-6.6, 3.29, 30.84], [-6.47, 8.83, 30.85], [-9.6, 4.89, 29.86], [-3.6, 8.96, 29.98], [-3.45, 7.19, 29.89], [-4.22, 4.96, 29.7], [-5.12, 9.5, 29.98], [-4.73, 6.26, 29.95], [-8.24, 5.71, 29.81], [-6.47, 8.7, 29.09], [-6.66, 3.3, 29.07], [-2.98, 8.19, 28.53], [-5.69, 10.17, 28.53]], "largest_force_eV_per_A": 0.189}, "notes_on_the_results": {"warnings": ["Alone, the slab of B₄C has states deep in its gap, as a face that isn't fully reconstructed does. Its bare levels, the dipole and the work may therefore be far from a real surface's, and so may the line-up where the crystals hardly bond.", "The joined cell has next to no gap in r²SCAN, so the offsets depend on how the states there are filled.", "The joined cell has rearranged, moving an atom of Pd in ScPdSb by 2.0 Å, and another search could end elsewhere.", "The crystals have begun to react or mix, and the values include that. These atoms have lost at least half of their shortest bonds to their own crystal, and are bonded to the other: 1 Pd of ScPdSb (from Sc to C)."]}, "run_times": ["structure search with the learned potential PET-MAD and D3 (390 atoms): 1,707 s on 16 vCPUs (AMD EPYC).", "r²SCAN+rVV10 potentials and edges of a bulk crystal in our DFT code, 2 runs (3 to 15 atoms): 5 to 10 s each on 16 vCPUs (AMD EPYC, Intel Xeon).", "HSE06 band edges of a bulk crystal in our DFT code, 2 runs (3 to 15 atoms): 6 to 9 s each on 16 vCPUs (AMD EPYC).", "r²SCAN+rVV10 relaxation of a slab in our DFT code, 5 runs (120 to 390 atoms): 212 to 3,635 s each on 16 vCPUs (AMD EPYC, Intel Xeon).", "r²SCAN+rVV10 single point of a slab in our DFT code, 2 runs (390 atoms): 348 to 969 s each on 60 vCPUs (AMD EPYC, Intel Xeon).", "r²SCAN+rVV10 single point of a slab in our DFT code, 3 runs (120 to 270 atoms): 89 to 243 s each on 16 vCPUs (AMD EPYC, Intel Xeon)."]}